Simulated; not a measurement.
{"formula": "K5CaTaP4", "space_group": "Cc", "property": "effective masses", "method": {"name": "r²SCAN+rVV10 without spin–orbit coupling or phonons, as the bare bands' conductivity masses, averaged over each edge's carriers at 300 K", "program": "The DFT code and BoltzTraP2 26.3.1"}, "notes": ["A carrier's mass is the harmonic mean over directions.", "The distance to the next band is the least at one k-point, among the states within 0.1 eV of the edge.", "A density-of-states mass gives the effective density of states at 300 K, and can lie under the conductivity mass where a band isn't parabolic.", "Coordinates of k are in the reciprocal axes of the conventional cell.", "The remaining notes are on the crystal's structure and ground state.", "The gap in r²SCAN+rVV10 is typically 20 to 30% too narrow, by our tests."], "caution": "Some of these results are doubtful; see the notes after them.", "structure": {"cell": {"a": 10.007, "b": 17.415, "c": 7.503, "beta": 94.18}, "sites": [["K", "4a", 0, 0.0284, 0], ["K", "4a", 0.0062, 0.3612, 0.3111], ["K", "4a", 0.231, 0.4287, 0.7615], ["K", "4a", 0.2924, 0.068, 0.3425], ["K", "4a", 0.2972, 0.2643, 0.4978], ["Ca", "4a", 0.1997, 0.2353, 0.0059], ["Ta", "4a", 0.0035, 0.1717, 0.6047], ["P", "4a", -0.0017, 0.3004, 0.7164], ["P", "4a", 0.0241, 0.1738, 0.2885], ["P", "4a", 0.1965, 0.109, 0.745], ["P", "4a", 0.2971, 0.3897, 0.1695]], "relaxed_in": "r²SCAN+rVV10", "starting_structure": "a guess, made by putting other elements into another crystal's structure, and relaxing or resizing it with learned potentials"}, "values": {"electron_mass_mₑ": 4.0, "electron_masses_by_direction_mₑ": {"at 2° from c": 2.0, "along b": 5.7, "at 2° from the normal to the bc plane": 14}, "electron_density_of_states_mass_mₑ": 3.6, "effective_density_of_conduction_states_at_300_K_per_cm3": 1.7e+20, "conduction_bottom_at": "zone-boundary point k = (0, 1, 0)", "distance_to_the_next_conduction_band_eV": 0.28, "hole_mass_mₑ": 5.3, "hole_masses_by_direction_mₑ": {"at 2° from c": 2.6, "at 2° from the normal to the bc plane": 9.1, "along b": 13}, "hole_density_of_states_mass_mₑ": 6.6, "effective_density_of_valence_states_at_300_K_per_cm3": 4.3e+20, "valence_top_at": "near k = (0.26, 0.02, −0.51)", "distance_to_the_next_valence_band_eV": 0.0}, "ground_state": {"method": "r²SCAN+rVV10", "program": "dft", "energy_above_hull_meV_per_atom": 0, "magnetic_order": "none"}, "notes_on_the_results": {"on_the_method": {"known_error": "We have no test on bands as narrow as its electrons' and holes', whose masses depend strongly on the functional, and whose real carriers often hop as small polarons."}}, "run_times": {"this_property": ["r²SCAN+rVV10 single point with band energies, 5 runs (22 atoms, 16 k-points): from 27 s (bands at 27 k-points) to 2.6 min (bands at 320 k-points) on 16 vCPUs (Intel Xeon), summing to 7.2 min.", "r²SCAN+rVV10 single point with band energies (22 atoms, 16 k-points, bands at 1 k-point): 12 s on 4 vCPUs (AMD EPYC).", "BoltzTraP2, band interpolation and Boltzmann transport (22 atoms, 8 bands, 366 irreducible k-points): 3 s on 4 vCPUs (Intel Xeon).", "Together these used 1.9 vCPU-hours."]}}